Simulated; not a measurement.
{"material": "Im-3m Na(110) on F-43m GaAs(110)", "family": "metals on semiconductors and insulators", "design": {"substrate": "GaAs", "film": "Na", "fit": 1}, "method": "One abrupt interface between two stoichiometric slabs in vacuum, at 0 K, with the film strained to the substrate. Indices are on the axes of each space group's standard setting. Each crystal was relaxed beforehand in r²SCAN+rVV10 in VASP. The learned potential PET-MAD ranked its faces and endings, and with D3 chose the arrangement, and but for magnetic metals and some other magnets set the film's thinning and inner displacements and each slab's far face, which DFT holds as they are. r²SCAN+rVV10 in our DFT code (PAW, 480 eV, dipole correction) relaxed up to 6 Å on each side of the interface, and the same atoms of each slab alone, for up to three pairs of endings. The values are those of the pair with the highest work of separation less the cost of its two cuts, which is the potential's less what the bare slabs gain in DFT. Band edges are those of the unstrained bulk crystals in HSE06, plus any spin–orbit shift from r²SCAN in VASP, lined up by the atoms' potentials in each slab's middle, and followed to the interface along any field there.", "check_against_measurements": {"summary": "The barriers were compared with published measurements on 249 pairs, whatever face was measured and with a pair's two barriers related by its measured gap, and were 0.45 eV off for electrons and 0.53 for holes (root mean square), with the largest misses on wide gaps. Their differences between two substrates under one metal beat predicting none, though for electrons only narrowly without the gaps of over 5 eV, but those between two metals on one substrate didn't: they were 0.44 eV off against 0.38, though 70% of those measured at 0.2 eV or more had the right sign. The works were compared with those of 62 pairs, mostly from liquid drops on ceramics or glass and then raised by 28% (the median by which the solid metals' calculated surface energies exceed their liquids' measured surface tensions), and were 0.76 J/m² too high on average, most of all on nitrides, SiC and diamond, and their differences were worse than predicting none (1.04 against 0.54 J/m²). The dipole is unchecked. Where two metals' barriers were calculated to differ by 0.65 eV or more, the measured difference was typically a third of that, so a ranking of metals is the calculation's, and may not hold in real contacts. The 25 electron barriers that were calculated at 0.6 eV or less, with 1.5 eV or more for holes, were 0.5 eV too low on average. About a fifth of the library was added after this comparison: most of its magnets, ordered alloys and semimetals, every crystal of over 24 atoms, and those with Pr, Nd or a noble gas. Eleven electron barriers with those metals, seven of them Cr's, were then 0.77 eV off, or 0.43 without Cr on BN, which was 2.2 eV too low. Three more were stopped unfinished.", "properties": {"electron barrier": {"bar": "missed, with an error in a change of substrate of 0.63 eV, against a bar of 0.40 and 1.31 for predicting no change", "least_change_taken_as_resolved": "0.65 eV"}, "hole barrier": {"bar": "missed, with an error in a change of substrate of 0.80 eV, against a bar of 0.40 and 1.71 for predicting no change", "least_change_taken_as_resolved": "0.8 eV"}}, "failed": {"a barrier's change between two metals on one substrate": "an error of 0.44 eV, against a bar of 0.40 and 0.38 for predicting no change", "work of separation": "an error in a change of 1.04 J/m², against a bar of 0.45 and 0.54 for predicting no change"}}, "known_limit": "Against measurements of liquid metals on crystals with a gap, this method's works of separation did worse than predicting no change. They are those of ideal, clean faces, and can be many times the measured ones, above all on diamond, SiC and nitrides. Our DFT code often warns that a k-mesh, which is shifted off Γ, lacks the crystal's symmetry. For 107 bulk crystals with that warning, the HSE06 gaps were within 0.1 eV of VASP's. Its effect on the slabs is untested.", "warnings": ["Nothing tests how far the two crystals would react in time, or whether this interface could be grown. Other faces, endings or oxygen contents can give very different values."], "substrate": {"formula": "GaAs", "space_group": "F-43m", "lattice_lengths_A": [5.65, 5.65, 5.65], "face": "(110)", "cells_in_the_ending": 1, "outer_planes_before_relaxing": "GaAs, GaAs at 2.0 Å", "on_the_relaxed_bare_face": "each element's outermost atom lies at a depth of 0.0 Å for As and 0.7 Å for Ga", "hse06_gap_eV": 1.31, "r2scan_rvv10_gap_without_spin_orbit_coupling_eV": 1.02, "spin_orbit_coupling_included": true, "bare_ionisation_energy_eV": 5.17, "bare_electron_affinity_eV": 3.86}, "film": {"formula": "Na", "space_group": "Im-3m", "lattice_lengths_A": [4.183, 4.183, 4.183], "face": "(110)", "cells_in_the_ending": 1, "outer_planes_before_relaxing": "Na, Na at 3.0 Å", "note": "The lattice lengths are the unstrained crystal's, and the bare levels the strained film's.", "bare_work_function_eV": 3.02}, "fit": "2 cells of Na(110) on 1 of GaAs(110), with [001] along [1-10], in 22.6 Å² and 32 atoms; the film is strained by −4.5% and −4.5% in the plane and +3.5% along its normal", "values": {"electron_barrier_eV": 1.03, "hole_barrier_eV": 0.28, "work_of_separation_J_per_m2": 1.07, "shortest_distance_across_A": 2.86, "interface_dipole_eV": -1.87}, "standard_errors": {}, "definitions": {"electron_barrier_eV": "The substrate's conduction edge less the Fermi level.", "hole_barrier_eV": "The Fermi level less the substrate's valence edge.", "work_of_separation_J_per_m2": "The energy to part the interface into two relaxed slabs, with the film still strained.", "shortest_distance_across_A": "The shortest distance between an atom of the substrate and one of the film.", "interface_dipole_eV": "How far joining raises the film's levels against the substrate's, from where a common vacuum level puts them."}, "search": ["the learned potential PET-MAD, with D3's dispersion, relaxed 32 placings, and has a work of separation of 1.11 J/m² for this one", "GaAs ends, before relaxing and in one cell of its face, in GaAs, GaAs at 2.0 Å"], "other_endings": [], "bonding": "shortest distance across 2.86 Å (Na–As, the film's atom first); contacts within 1.17 times their covalent radii and 0.7 Å of both atoms' shortest: Na–As 13.3 per nm² at 2.86–2.87 Å, Na–Ga 17.7 per nm² at 3.04–3.27 Å", "structure": {"cell_A": [[3.995, 0.0, 0.0], [0.0, 5.65, 0.0], [0.0, 0.0, 48.0]], "symbols": "Ga As Ga As Ga As Ga As Ga As Ga As Ga As Ga As Ga As Ga As Ga As Ga As Na Na Na Na Na Na Na Na", "substrate_atoms": 24, "positions_from_the_learned_potential_A": [[1.99, 2.42, 7.94], [3.99, 1.23, 7.27], [3.99, 0.01, 9.42], [1.99, 4.25, 9.52], [2.0, 2.81, 11.52], [3.99, 1.39, 11.49], [0.0, 0.0, 13.5], [2.0, 4.24, 13.5], [2.0, 2.82, 15.5], [0.0, 1.41, 15.5], [0.0, 0.0, 17.5], [2.0, 4.24, 17.5], [2.0, 2.82, 19.49], [0.0, 1.41, 19.49], [0.0, 0.0, 21.49], [2.0, 4.24, 21.49], [2.0, 2.82, 23.49], [0.0, 1.41, 23.49], [0.0, 5.65, 25.49], [2.0, 4.23, 25.48], [2.0, 2.82, 27.48], [0.0, 1.4, 27.5], [3.99, 0.01, 29.54], [1.99, 4.17, 29.51], [0.01, 0.07, 40.73], [2.0, 0.06, 37.75], [0.0, 0.11, 34.86], [2.0, 0.08, 31.88], [2.01, 2.89, 40.73], [0.01, 2.89, 37.75], [2.0, 2.92, 34.56], [0.0, 2.69, 30.92]], "relaxed_positions_A": [[1.99, 2.42, 7.94], [3.99, 1.23, 7.27], [3.99, 0.01, 9.42], [1.99, 4.25, 9.52], [2.0, 2.81, 11.52], [3.99, 1.39, 11.49], [0.0, 0.0, 13.5], [2.0, 4.24, 13.5], [2.0, 2.82, 15.5], [0.0, 1.41, 15.5], [0.0, 0.0, 17.5], [2.0, 4.24, 17.5], [2.0, 2.82, 19.49], [0.0, 1.41, 19.49], [0.0, 0.0, 21.49], [2.0, 4.24, 21.49], [2.0, 2.82, 23.49], [0.0, 1.41, 23.49], [0.0, 5.65, 25.49], [2.0, 4.24, 25.48], [2.0, 2.82, 27.46], [0.0, 1.4, 27.5], [3.99, -0.01, 29.54], [2.0, 4.16, 29.51], [0.01, 0.07, 40.78], [2.0, 0.07, 37.8], [0.0, 0.11, 34.89], [2.0, 0.06, 31.92], [2.01, 2.89, 40.78], [0.0, 2.89, 37.8], [2.0, 2.92, 34.58], [-0.0, 2.68, 30.94]], "largest_force_eV_per_A": 0.018}, "run_times": ["structure search with the learned potential PET-MAD and D3 (32 atoms): 85 s on 16 vCPUs (AMD EPYC).", "r²SCAN+rVV10 potentials and edges of a bulk crystal in our DFT code (2 atoms): 9 s on 16 vCPUs (Intel Xeon).", "HSE06 band edges of a bulk crystal in our DFT code (2 atoms): 11 s on 16 vCPUs (Intel Xeon).", "r²SCAN+rVV10 relaxation of a slab in our DFT code, 3 runs (8 to 32 atoms): 23 to 47 s each on 16 vCPUs (Intel Xeon).", "r²SCAN+rVV10 single point of a slab in our DFT code, 3 runs (8 to 32 atoms): 9 to 41 s each on 16 vCPUs (AMD EPYC)."]}